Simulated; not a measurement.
{"series": "Reactions of MoO2(acac)2 in the gas: abstraction at C–H", "what_changes": "the other molecule", "about": "These values are gathered from the members' own records, and the series may have further members that aren't given here. A pair of members is compared in the methods that have both. The methods disagree on it if two put it in opposite orders, each by more than any stated margin, and it's otherwise too close to tell if one is within that margin. Signs are counted likewise. A percentage is null where the mean size is within the margin. Agreement between methods doesn't show that they're right.", "quantities": [{"quantity": "the reaction's enthalpy at 298 K, in kJ/mol", "methods_and_checks": ["Single points in def2-TZVPD in PySCF, on ωB97X-D3(BJ) structures (or in a few cases ωB97X-V's) that the learned potential OrbMol-v2 proposed, with harmonic thermal terms. Each is one reaction of free molecules in the gas, which was listed by rule, and the pair may react faster in another way. Against measurements on small molecules, ωB97M-V missed three of our five marks. Its reaction enthalpies are off by 7 kJ/mol on average (8%) in 27 cases with no transition metal, which passed, and by 20 (24%) in 14 with one, which missed. Its 16 rates of abstraction are off threefold on average, which passed. Its 12 other rates are off twentyfold, and their changes between like cases by 106%, which missed. The worst are its only two of transition metals: Ti(NMe2)4 with NH3 is ten million times too slow, for no known reason, and Fe(CO)4 with H2, which changes spin, 20,000 times too fast. Its 20 activation energies are off by 7 kJ/mol (42%), which missed. In that order CCSD(T), which lacks that Ti case, is off by 6%, 16%, elevenfold, eightfold and 21%. Four more cases have no calculated rate. Nearly all the rates are of silanes and germanes, and none is of Mo, W, Ru, Rh or Ir, nor of an exchange between centres, a silylation, an addition to an oxo or a transfer of O."], "members": [{"member": "MoO2(acac)2 + CH3 → MoO2(CH3C(O)CHC(CH2)O)(acac) + CH4 (acac is acetylacetonate, C5H7O2)", "ωB97M-V": -50.2, "PW6B95-D3(BJ)": -57.8, "PBE0-D3(BJ)": -52.7, "r²SCAN-D4": -52.2}, {"member": "MoO2(acac)2 + H → MoO2(CH3C(O)CHC(CH2)O)(acac) + H2 (acac is acetylacetonate, C5H7O2)", "ωB97M-V": -42.6, "PW6B95-D3(BJ)": -49.6, "PBE0-D3(BJ)": -41.6, "r²SCAN-D4": -61.0}, {"member": "MoO2(acac)2 + OH → MoO2(CH3C(O)CHC(CH2)O)(acac) + H2O (acac is acetylacetonate, C5H7O2)", "note": "Its own record has doubts.", "ωB97M-V": -101.0, "PW6B95-D3(BJ)": -105.0, "PBE0-D3(BJ)": -104.4, "r²SCAN-D4": -110.6}], "agreement": {"margin": 4.0, "all methods": {"on_each_member's_sign": {"agree": 3, "disagree": 0}, "on_each_pair's_order": {"agree": 2, "disagree": 1}}, "PW6B95-D3(BJ) against ωB97M-V": {"on_each_member's_sign": {"agree": 3, "disagree": 0}, "on_each_pair's_order": {"agree": 3, "disagree": 0}, "mean_difference": -6.2, "mean_absolute_difference_as_percent_of_the_mean_size": 9.6, "mean_absolute_difference_in_changes_between_members_as_percent_of_their_mean_size": 6.2}, "PBE0-D3(BJ) against ωB97M-V": {"on_each_member's_sign": {"agree": 3, "disagree": 0}, "on_each_pair's_order": {"agree": 3, "disagree": 0}, "mean_difference": -1.63, "mean_absolute_difference_as_percent_of_the_mean_size": 3.6, "mean_absolute_difference_in_changes_between_members_as_percent_of_their_mean_size": 7.5}, "r²SCAN-D4 against ωB97M-V": {"on_each_member's_sign": {"agree": 3, "disagree": 0}, "on_each_pair's_order": {"agree": 2, "disagree": 1}, "mean_difference": -10.0, "mean_absolute_difference_as_percent_of_the_mean_size": 15.5, "mean_absolute_difference_in_changes_between_members_as_percent_of_their_mean_size": 28.1}}}, {"quantity": "the enthalpy of the fastest path's highest saddle over the free reactants at 298 K, in kJ/mol", "methods_and_checks": ["Single points in def2-TZVPD in PySCF, on ωB97X-D3(BJ) structures (or in a few cases ωB97X-V's) that the learned potential OrbMol-v2 proposed, with harmonic thermal terms. Each is one reaction of free molecules in the gas, which was listed by rule, and the pair may react faster in another way. Against measurements on small molecules, ωB97M-V missed three of our five marks. Its reaction enthalpies are off by 7 kJ/mol on average (8%) in 27 cases with no transition metal, which passed, and by 20 (24%) in 14 with one, which missed. Its 16 rates of abstraction are off threefold on average, which passed. Its 12 other rates are off twentyfold, and their changes between like cases by 106%, which missed. The worst are its only two of transition metals: Ti(NMe2)4 with NH3 is ten million times too slow, for no known reason, and Fe(CO)4 with H2, which changes spin, 20,000 times too fast. Its 20 activation energies are off by 7 kJ/mol (42%), which missed. In that order CCSD(T), which lacks that Ti case, is off by 6%, 16%, elevenfold, eightfold and 21%. Four more cases have no calculated rate. Nearly all the rates are of silanes and germanes, and none is of Mo, W, Ru, Rh or Ir, nor of an exchange between centres, a silylation, an addition to an oxo or a transfer of O."], "members": [{"member": "MoO2(acac)2 + CH3 → MoO2(CH3C(O)CHC(CH2)O)(acac) + CH4 (acac is acetylacetonate, C5H7O2)", "ωB97M-V": 34.8, "PW6B95-D3(BJ)": 22.9, "PBE0-D3(BJ)": 17.5, "r²SCAN-D4": 15.9}, {"member": "MoO2(acac)2 + H → MoO2(CH3C(O)CHC(CH2)O)(acac) + H2 (acac is acetylacetonate, C5H7O2)", "ωB97M-V": 28.6, "PW6B95-D3(BJ)": 17.1, "PBE0-D3(BJ)": 13.9, "r²SCAN-D4": -3.7}, {"member": "MoO2(acac)2 + OH → MoO2(CH3C(O)CHC(CH2)O)(acac) + H2O (acac is acetylacetonate, C5H7O2)", "note": "Its own record has doubts.", "ωB97M-V": -10.8, "PW6B95-D3(BJ)": -19.7, "PBE0-D3(BJ)": -25.7, "r²SCAN-D4": -39.3}], "agreement": {"margin": 4.0, "all methods": {"on_each_member's_sign": {"agree": 2, "disagree": 0, "too_close_to_tell": 1}, "on_each_pair's_order": {"agree": 2, "disagree": 0, "too_close_to_tell": 1}}, "PW6B95-D3(BJ) against ωB97M-V": {"on_each_member's_sign": {"agree": 3, "disagree": 0}, "on_each_pair's_order": {"agree": 3, "disagree": 0}, "mean_difference": -10.8, "mean_absolute_difference_as_percent_of_the_mean_size": 43.5, "mean_absolute_difference_in_changes_between_members_as_percent_of_their_mean_size": 6.6}, "PBE0-D3(BJ) against ωB97M-V": {"on_each_member's_sign": {"agree": 3, "disagree": 0}, "on_each_pair's_order": {"agree": 2, "disagree": 0, "too_close_to_tell": 1}, "mean_difference": -15.6, "mean_absolute_difference_as_percent_of_the_mean_size": 63.2, "mean_absolute_difference_in_changes_between_members_as_percent_of_their_mean_size": 5.7}, "r²SCAN-D4 against ωB97M-V": {"on_each_member's_sign": {"agree": 2, "disagree": 0, "too_close_to_tell": 1}, "on_each_pair's_order": {"agree": 3, "disagree": 0}, "mean_difference": -26.6, "mean_absolute_difference_as_percent_of_the_mean_size": 107.4, "mean_absolute_difference_in_changes_between_members_as_percent_of_their_mean_size": 29.4}}}]}